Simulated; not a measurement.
{"material": "amorphous Si₇₄Al₁₈Y₈ oxide", "family": "silicate, aluminate and oxynitride glasses", "design": {"Al": 18, "Mg": 0, "Sr": 0, "La": 0, "Y": 8, "Sc": 0, "Ta": 0, "Ti": 0, "nitrogen": 0}, "nominal_atomic_percent": {"Si": 25.78, "Al": 6.27, "Y": 2.79, "O": 65.16}, "method": "One small cell of this glass, which a learned potential quenched from the melt. r²SCAN in the DFT code relaxed the atoms without spin, in a cell whose volume the potential had set, and HSE06 was run on the result. A gap lies between a cell's highest filled and lowest empty levels at Γ, so tail and defect states count. The formation energy is from the elements' crystals and O₂ and N₂ molecules, with no correction. The quench is many orders of magnitude faster than any real melt's, and the glass has no hydrogen or pores, so a deposited film may be denser or lighter. This composition may crystallise or unmix when it is really melted.", "check_against_measurements": "None of these values has been checked against measurements.", "atoms_in_the_cell": {"Al": 5, "O": 52, "Si": 20, "Y": 3}, "shows_crystalline_order": false, "formation_energy_ev_per_atom": -3.004, "r2scan_gap_ev": 4.925, "hse06_gap_ev": 6.027, "relaxation": {"converged": true, "steps": 8, "energy_change_ev": -0.099, "largest_force_left_ev_per_angstrom": 0.041}, "structure_from_the_learned_potential": {"cubic_cell_side_angstrom": 10.533, "positions_angstrom": {"Al": [[6.452, 3.602, 7.125], [10.242, 9.983, 1.454], [6.32, 0.515, 8.281], [9.873, 5.753, 4.578], [3.713, 9.43, 9.172]], "O": [[9.209, 3.744, 1.035], [4.065, 1.68, 1.966], [10.125, 2.108, 5.433], [3.768, 10.401, 0.076], [3.005, 3.687, 3.246], [2.025, 3.301, 5.656], [5.929, 4.735, 5.941], [5.896, 1.487, 9.629], [9.481, 6.466, 0.61], [9.257, 4.808, 9.133], [6.367, 7.791, 2.086], [2.168, 5.78, 0.463], [3.568, 9.82, 2.735], [5.135, 9.75, 8.149], [9.259, 6.651, 3.24], [0.989, 5.276, 4.2], [0.873, 10.294, 2.793], [4.745, 6.995, 6.876], [3.089, 7.964, 10.034], [5.017, 2.227, 4.421], [3.474, 5.388, 5.164], [5.987, 10.267, 1.629], [0.343, 3.265, 7.614], [4.794, 5.998, 0.012], [5.65, 5.355, 2.441], [7.573, 1.974, 4.851], [2.674, 9.4, 7.688], [7.262, 5.347, 0.297], [2.334, 9.524, 5.108], [7.379, 8.844, 10.303], [7.952, 10.452, 8.345], [8.318, 3.294, 7.069], [2.573, 1.272, 4.083], [0.809, 6.966, 7.994], [0.933, 2.569, 0.504], [5.264, 7.049, 4.429], [9.977, 9.47, 10.131], [6.003, 3.931, 8.715], [5.868, 10.332, 5.193], [0.39, 8.199, 1.599], [3.81, 7.187, 2.09], [8.882, 4.331, 4.689], [5.321, 3.535, 0.666], [9.307, 2.244, 9.448], [6.057, 1.804, 6.877], [8.974, 8.007, 8.271], [0.177, 9.14, 6.641], [9.462, 1.009, 1.273], [8.602, 8.935, 1.97], [1.459, 0.952, 6.765], [9.642, 6.767, 5.954], [3.588, 2.949, 9.443]], "Si": [[5.812, 5.046, 0.854], [4.897, 5.942, 5.692], [6.121, 1.362, 5.261], [7.027, 9.043, 1.334], [9.458, 3.392, 8.344], [3.72, 2.21, 3.486], [4.37, 0.095, 1.528], [0.907, 2.397, 6.353], [8.59, 9.281, 9.236], [9.889, 2.324, 0.486], [2.237, 10.29, 3.589], [2.302, 4.486, 4.58], [9.537, 7.472, 1.962], [1.586, 9.891, 6.588], [8.806, 5.023, 0.165], [5.251, 6.89, 2.816], [5.173, 2.907, 9.643], [3.468, 6.761, 0.542], [10.163, 7.651, 7.159], [8.746, 2.936, 5.386]], "Y": [[4.538, 8.928, 6.143], [0.796, 7.431, 10.008], [2.711, 3.568, 0.703]]}}, "structure_relaxed_by_dft": {"cubic_cell_side_angstrom": 10.533, "positions_angstrom": {"Al": [[6.456, 3.601, 7.137], [10.207, 10.016, 1.47], [6.358, 0.485, 8.251], [9.868, 5.769, 4.587], [3.737, 9.418, 9.154]], "O": [[9.119, 3.773, 1.028], [4.023, 1.665, 1.969], [10.146, 2.125, 5.442], [3.778, 10.368, 0.08], [2.985, 3.665, 3.258], [2.035, 3.321, 5.699], [5.951, 4.724, 5.94], [5.957, 1.415, 9.625], [9.494, 6.48, 0.625], [9.26, 4.835, 9.129], [6.38, 7.76, 2.015], [2.12, 5.798, 0.475], [3.521, 9.811, 2.731], [5.148, 9.736, 8.118], [9.237, 6.673, 3.251], [0.99, 5.281, 4.218], [0.85, 10.386, 2.796], [4.774, 6.991, 6.838], [3.112, 7.938, 10.015], [5.049, 2.26, 4.402], [3.497, 5.38, 5.148], [5.961, 10.254, 1.663], [0.338, 3.261, 7.646], [4.705, 5.839, 0.012], [5.685, 5.332, 2.412], [7.59, 1.981, 4.849], [2.682, 9.399, 7.668], [7.237, 5.46, 0.24], [2.289, 9.513, 5.103], [7.367, 8.94, 10.294], [7.991, 10.429, 8.275], [8.322, 3.311, 7.06], [2.618, 1.253, 4.13], [0.851, 6.996, 7.979], [0.857, 2.613, 0.481], [5.296, 7.022, 4.387], [9.987, 9.52, 10.143], [6.007, 3.885, 8.732], [5.853, 10.357, 5.182], [0.378, 8.248, 1.619], [3.839, 7.158, 2.055], [8.891, 4.335, 4.681], [5.479, 3.448, 0.691], [9.229, 2.267, 9.46], [6.056, 1.812, 6.873], [9.026, 7.99, 8.338], [0.155, 9.152, 6.658], [9.405, 1.04, 1.294], [8.597, 8.954, 1.97], [1.469, 0.956, 6.786], [9.633, 6.758, 5.986], [3.644, 2.859, 9.535]], "Si": [[5.836, 4.999, 0.829], [4.928, 5.933, 5.664], [6.131, 1.376, 5.255], [7.029, 9.064, 1.334], [9.436, 3.407, 8.353], [3.731, 2.212, 3.495], [4.35, 0.076, 1.541], [0.908, 2.405, 6.38], [8.615, 9.305, 9.235], [9.808, 2.351, 0.491], [2.206, 10.304, 3.599], [2.298, 4.485, 4.595], [9.543, 7.494, 1.977], [1.568, 9.891, 6.591], [8.772, 5.071, 0.146], [5.279, 6.859, 2.777], [5.238, 2.833, 9.692], [3.452, 6.725, 0.52], [10.169, 7.654, 7.172], [8.765, 2.946, 5.375]], "Y": [[4.521, 8.938, 6.127], [0.784, 7.436, 9.995], [2.66, 3.552, 0.698]]}}, "run_times": ["a learned potential's quench at 7 K/ps in LAMMPS, 4 melts to a run, 4 runs (399 atoms): 3,601 to 5,093 s each on 4 vCPUs (AMD EPYC).", "a learned potential's quench of 6 small cells in LAMMPS (80 atoms): 253 s on 4 vCPUs (AMD EPYC).", "r²SCAN relaxation, 6 runs (78 to 80 atoms): 27 to 56 s each on 16 vCPUs (AMD EPYC, Intel Xeon).", "r²SCAN single point, 6 runs (78 to 80 atoms): 6 to 12 s each on 16 vCPUs (AMD EPYC, Intel Xeon).", "HSE06 single point, 6 runs (78 to 80 atoms): 12 to 24 s each on 16 vCPUs (AMD EPYC, Intel Xeon)."]}